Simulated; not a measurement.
{"formula": "Fr5Br2Cl3", "space_group": "C2/m", "property": "Bader charges", "method": {"name": "r²SCAN+rVV10, with Bader's analysis of the density", "program": "our DFT code", "known_error": "In our tests on over 100 crystals, our DFT code's and VASP's mean charges of an element differed by 0.01 e in the median, and by about 0.3 e at most, in perchlorates, where our DFT code's match a calculation with all the electrons."}, "notes": ["A Bader charge is not an oxidation state: in a salt it's usually smaller, and in an alloy it also counts how the atoms share the space.", "Our own script averages the atoms' charges, and gives any maximum of the density on a bond between two like atoms of a non-metal or metalloid to those atoms.", "The values leave out spin–orbit coupling.", "The remaining notes are on the crystal's structure and ground state.", "Nearly all the compounds of Fr from which the hull is built are copies of like elements' compounds, so a missing competing phase is likelier than usual.", "The gap of a halide in r²SCAN+rVV10 is typically 25 to 35% too narrow, by our tests.", "With spin–orbit coupling a gap in r²SCAN+rVV10 is usually too narrow, so it needn't be nearer the real one than the gap without."], "values": {"mean_charges_e": {"Fr": 0.85, "Br": -0.85, "Cl": -0.86}, "mean_basin_volumes_Å3": {"Fr": 45.0, "Br": 48.2, "Cl": 39.1}}, "structure": {"cell": {"a": 18.419, "b": 4.827, "c": 13.029, "beta": 126.84}, "sites": [["Fr", "2a", 0, 0, 0], ["Fr", "4i", 0.0974, 0, 0.4168], ["Fr", "4i", 0.2899, 0, 0.1967], ["Br", "4i", 0.3345, 0, 0.7331], ["Cl", "2d", 0, 0.5, 0.5], ["Cl", "4i", 0.114, 0, 0.8706]], "relaxed_in": "r²SCAN+rVV10", "starting_structure": "a guess, made by putting other elements into another crystal's structure, with its cell estimated from like compounds, by learned potentials and a fit to DFT's volumes"}, "ground_state": {"method": "r²SCAN+rVV10", "program": "our DFT code", "energy_above_hull_meV_per_atom": 81, "magnetic_order": "none"}, "notes_on_the_results": {"notes": ["The basins leave out 5% of the cell, where the density is under 0.001 electrons per bohr³."]}, "run_times": {"this_property": ["Our DFT code, r²SCAN+rVV10 single point with Bader charges (10 atoms, 96 k-points): 21 s on 16 vCPUs (Intel Xeon)."]}}